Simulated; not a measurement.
{"material": "C2/c BeP₂(110) on R-3m Sr₂NI(11-20)", "family": "junctions of semiconductors and insulators", "design": {"substrate": "Sr2NI", "film": "BeP2", "fit": 1}, "method": "One abrupt interface between two stoichiometric slabs in vacuum, at 0 K, with the film strained to the substrate. Indices are on the axes of each space group's standard setting. Each crystal was relaxed beforehand in r²SCAN+rVV10 in VASP. The learned potential PET-MAD ranked its faces and endings, and with D3 chose the arrangement, and but for magnetic metals and some other magnets set the film's thinning and inner displacements and each slab's far face, which DFT holds as they are. r²SCAN+rVV10 in our DFT code (PAW, 480 eV, dipole correction) relaxed up to 6 Å on each side of the interface, and the same atoms of each slab alone, for up to three pairs of endings. The values are those of the pair with the highest work of separation less the cost of its two cuts, which is the potential's less what the bare slabs gain in DFT. Band edges are those of the unstrained bulk crystals in HSE06, plus any spin–orbit shift from r²SCAN in VASP, lined up by the atoms' potentials in each slab's middle, and followed to the interface along any field there.", "check_against_measurements": {"summary": "The valence offsets were compared with published measurements on 103 pairs, whatever face was measured, and the conduction offsets on 40, many of them derived from measured gaps. They were 0.91 and 0.93 eV off (root mean square). Half of the valence offsets were within 0.38 eV, but 19 missed by over 1 eV, and the worst by 3.9 eV. Sorted afterwards, those with a face that is said to be made neutral by a partly filled plane, or with a warning of a field, did no better than predicting no change, and those with a gap of over 6 eV were about 1.2 eV off. The work and the dipole are unchecked. About a fifth of the library was added after this comparison: most of its magnets, ordered alloys and semimetals, every crystal of over 24 atoms, and those with Pr, Nd or a noble gas.", "properties": {"valence offset": {"bar": "missed, with a mean error in a change of 0.92 eV, against a bar of 0.35 and 1.76 for predicting no change", "least_change_taken_as_resolved": "0.95 eV"}, "conduction offset": {"bar": "missed, with a mean error in a change of 0.70 eV, against a bar of 0.35 and 1.42 for predicting no change", "least_change_taken_as_resolved": "0.95 eV"}}}, "known_limit": "Our DFT code often warns that a k-mesh, which is shifted off Γ, lacks the crystal's symmetry. For 107 bulk crystals with that warning, the HSE06 gaps were within 0.1 eV of VASP's. Its effect on the slabs is untested.", "warnings": ["Nothing tests how far the two crystals would react in time, or whether this interface could be grown. Other faces, endings or oxygen contents can give very different values."], "caution": "Some of these results are doubtful; see the notes after them.", "substrate": {"formula": "Sr2NI", "space_group": "R-3m", "lattice_lengths_A": [4.003, 4.003, 23.135], "face": "(11-20)", "cells_in_the_ending": 1, "outer_planes_before_relaxing": "Sr₂NI, Sr₂NI at 2.0 Å", "on_the_relaxed_bare_face": "each element's outermost atom lies at a depth of 0.0 Å for I, 0.6 Å for Sr and 1.0 Å for N", "hse06_gap_eV": 2.8, "r2scan_rvv10_gap_without_spin_orbit_coupling_eV": 2.2, "spin_orbit_coupling_included": true, "bare_ionisation_energy_eV": 3.76, "bare_electron_affinity_eV": 0.96}, "film": {"formula": "BeP2", "space_group": "C2/c", "lattice_lengths_A": [10.013, 10.014, 7.905], "face": "(110)", "cells_in_the_ending": 1, "outer_planes_before_relaxing": "P₂, BeP at 0.3 Å, Be₂P₂ at 1.3 Å, BeP₃ at 2.5 Å", "on_the_relaxed_bare_face": "each element's outermost atom lies at a depth of 0.0 Å for P and 0.7 Å for Be", "note": "The lattice lengths are the unstrained crystal's, and the bare levels the strained film's.", "hse06_gap_eV": 1.55, "r2scan_rvv10_gap_without_spin_orbit_coupling_eV": 1.04, "spin_orbit_coupling_included": false, "bare_ionisation_energy_eV": 5.96, "bare_electron_affinity_eV": 4.42}, "fit": "1 cell of BeP₂(110) on 1 of Sr₂NI(11-20), with [1-10] along [1-100], in 53.5 Å² and 132 atoms; the film is strained by +3.0% and −4.9% in the plane and +0.4% along its normal", "values": {"valence_offset_eV": 0.73, "conduction_offset_eV": -0.52, "work_of_separation_J_per_m2": 1.28, "shortest_distance_across_A": 1.7, "interface_dipole_eV": 2.93, "alignment": "straddling (type I), with the lower conduction edge in BeP₂ and the higher valence edge in BeP₂"}, "standard_errors": {}, "definitions": {"valence_offset_eV": "The film's valence edge less the substrate's.", "conduction_offset_eV": "The film's conduction edge less the substrate's.", "work_of_separation_J_per_m2": "The energy to part the interface into two relaxed slabs, with the film still strained.", "shortest_distance_across_A": "The shortest distance between an atom of the substrate and one of the film.", "interface_dipole_eV": "How far joining raises the film's levels against the substrate's, from where a common vacuum level puts them."}, "search": ["the learned potential PET-MAD, with D3's dispersion, relaxed 32 placings, and has a work of separation of 1.32 J/m² for this one", "Sr₂NI ends, before relaxing and in one cell of its face, in Sr₂NI, Sr₂NI at 2.0 Å", "BeP₂ ends, before relaxing and in one cell of its face, in P₂, BeP at 0.3 Å, Be₂P₂ at 1.3 Å, BeP₃ at 2.5 Å"], "other_endings": [], "bonding": "shortest distance across 1.70 Å (P–N, the film's atom first); contacts within 1.17 times their covalent radii and 0.7 Å of both atoms' shortest: P–N 1.9 per nm² at 1.70 Å, P–Sr 5.6 per nm² at 2.82–3.21 Å, Be–Sr 1.9 per nm² at 3.13 Å", "structure": {"cell_A": [[6.933, 0.0, 0.0], [2.311, 7.712, 0.0], [0.0, 0.0, 60.48]], "symbols": "Sr Sr N I Sr Sr N I Sr Sr N I Sr Sr N I Sr Sr N I Sr Sr N I Sr Sr N I Sr Sr N I Sr Sr N I P P P Be Be Be P P Be P P P P P P Be P P Be Be Be P P P P P P Be Be Be P P Be P P P P P P Be P P Be Be Be P P P P P P Be Be Be P P Be P P P P P P Be P P Be Be Be P P P P P P Be Be Be P P Be P P P P P P Be P P Be Be Be P P P", "substrate_atoms": 36, "positions_from_the_learned_potential_A": [[1.99, 1.2, 7.88], [7.25, 6.51, 7.88], [6.93, 0.0, 8.34], [4.62, 3.85, 7.35], [5.7, 1.42, 9.83], [3.53, 6.3, 9.84], [3.46, 0.0, 9.67], [8.09, 3.85, 9.7], [2.26, 1.29, 11.81], [6.99, 6.42, 11.81], [9.24, 7.71, 11.94], [4.62, 3.85, 11.83], [5.78, 1.31, 13.81], [3.47, 6.4, 13.81], [3.47, 0.0, 13.81], [8.09, 3.86, 13.81], [2.31, 1.31, 15.82], [6.93, 6.4, 15.82], [6.93, 0.0, 15.82], [4.62, 3.86, 15.82], [5.78, 1.31, 17.82], [3.47, 6.4, 17.82], [3.47, 0.0, 17.82], [8.09, 3.86, 17.82], [2.28, 1.31, 19.79], [6.95, 6.41, 19.76], [9.23, 7.69, 19.86], [4.64, 3.82, 19.83], [5.71, 1.34, 21.88], [3.53, 6.31, 21.77], [3.42, 0.02, 21.87], [1.17, 3.81, 21.81], [2.27, 1.42, 23.77], [6.87, 6.24, 23.6], [2.34, 7.64, 23.59], [4.66, 3.81, 23.99], [0.94, 3.05, 53.13], [4.32, 3.0, 53.05], [2.64, 4.34, 52.69], [6.13, 3.93, 52.42], [2.41, 0.38, 51.32], [5.91, 0.37, 51.36], [0.73, 1.49, 51.56], [4.18, 1.43, 51.53], [2.74, 4.93, 50.64], [6.24, 5.07, 50.64], [4.46, 6.25, 50.3], [8.08, 6.26, 50.3], [0.82, 2.15, 49.42], [4.36, 2.13, 49.4], [2.62, 3.4, 49.17], [6.1, 3.47, 49.18], [4.64, 7.02, 48.25], [8.08, 7.04, 48.24], [0.64, 0.49, 47.99], [4.08, 0.51, 47.98], [2.67, 4.1, 47.16], [6.15, 4.16, 47.14], [4.42, 5.4, 46.8], [7.97, 5.39, 46.8], [0.69, 1.36, 46.0], [4.23, 1.35, 45.99], [2.5, 2.59, 45.65], [5.99, 2.65, 45.63], [4.59, 6.26, 44.8], [8.03, 6.26, 44.8], [2.9, 7.43, 44.54], [6.35, 7.44, 44.53], [2.6, 3.3, 43.65], [6.08, 3.38, 43.64], [4.34, 4.62, 43.4], [7.89, 4.62, 43.39], [0.64, 0.51, 42.49], [4.19, 0.5, 42.48], [2.45, 1.75, 42.23], [5.93, 1.82, 42.23], [4.5, 5.4, 41.35], [7.94, 5.4, 41.34], [2.82, 6.57, 41.07], [6.25, 6.58, 41.07], [2.55, 2.48, 40.24], [6.03, 2.54, 40.22], [4.3, 3.77, 39.88], [7.84, 3.77, 39.88], [2.88, 7.44, 39.07], [6.42, 7.44, 39.07], [2.38, 0.97, 38.73], [5.86, 1.02, 38.71], [4.47, 4.64, 37.88], [7.9, 4.64, 37.88], [2.78, 5.8, 37.61], [6.23, 5.82, 37.61], [2.48, 1.68, 36.73], [5.96, 1.75, 36.72], [4.22, 3.0, 36.47], [7.77, 2.99, 36.47], [2.83, 6.59, 35.57], [6.38, 6.59, 35.56], [2.33, 0.12, 35.31], [5.81, 0.2, 35.3], [4.37, 3.77, 34.43], [7.82, 3.78, 34.42], [2.69, 4.95, 34.15], [6.13, 4.95, 34.15], [2.42, 0.86, 33.32], [5.91, 0.91, 33.3], [4.17, 2.15, 32.96], [0.79, 2.14, 32.96], [2.75, 5.82, 32.15], [6.3, 5.82, 32.15], [4.56, 7.05, 31.81], [8.05, 7.11, 31.79], [4.32, 2.99, 30.97], [7.74, 3.03, 30.96], [2.63, 4.17, 30.72], [6.06, 4.21, 30.68], [2.32, 0.01, 29.79], [5.81, 0.09, 29.77], [4.07, 1.36, 29.55], [0.68, 1.37, 29.53], [2.66, 4.95, 28.67], [6.24, 4.93, 28.6], [4.44, 6.18, 28.29], [7.96, 6.23, 28.36], [4.35, 2.12, 27.46], [1.0, 1.83, 27.39], [2.59, 3.12, 27.68], [6.23, 3.0, 27.61], [4.21, 7.57, 26.6], [7.79, 6.62, 26.29], [3.97, 0.49, 26.06], [2.64, 6.97, 25.07]], "relaxed_positions_A": [[1.99, 1.2, 7.88], [7.25, 6.51, 7.88], [6.93, 0.0, 8.34], [4.62, 3.85, 7.35], [5.7, 1.42, 9.83], [3.53, 6.3, 9.84], [3.46, 0.0, 9.67], [8.09, 3.85, 9.7], [2.26, 1.29, 11.81], [6.99, 6.42, 11.81], [9.24, 7.71, 11.94], [4.62, 3.85, 11.83], [5.78, 1.31, 13.81], [3.47, 6.4, 13.81], [3.47, 0.0, 13.81], [8.09, 3.86, 13.81], [2.31, 1.31, 15.82], [6.93, 6.4, 15.82], [6.93, 0.0, 15.82], [4.62, 3.86, 15.82], [5.78, 1.31, 17.82], [3.47, 6.4, 17.82], [3.47, 0.0, 17.82], [8.09, 3.86, 17.82], [2.27, 1.29, 19.82], [6.95, 6.42, 19.79], [9.24, 7.69, 19.79], [4.64, 3.84, 19.82], [5.7, 1.34, 21.88], [3.53, 6.3, 21.82], [3.4, 0.01, 21.84], [1.21, 3.82, 21.82], [2.19, 1.41, 23.81], [6.92, 6.27, 23.6], [2.32, 7.71, 23.53], [4.79, 3.74, 24.06], [0.91, 3.09, 53.09], [4.29, 3.04, 53.0], [2.61, 4.38, 52.65], [6.1, 3.97, 52.38], [2.38, 0.42, 51.28], [5.88, 0.41, 51.32], [0.7, 1.53, 51.52], [4.15, 1.47, 51.49], [2.71, 4.97, 50.6], [6.21, 5.11, 50.6], [4.43, 6.29, 50.26], [8.05, 6.3, 50.26], [0.79, 2.19, 49.38], [4.33, 2.17, 49.35], [2.59, 3.44, 49.13], [6.07, 3.51, 49.13], [4.61, 7.06, 48.2], [8.05, 7.07, 48.2], [0.61, 0.53, 47.95], [4.05, 0.54, 47.94], [2.64, 4.14, 47.12], [6.12, 4.2, 47.1], [4.39, 5.44, 46.76], [7.94, 5.43, 46.76], [0.66, 1.4, 45.95], [4.2, 1.39, 45.95], [2.47, 2.63, 45.61], [5.96, 2.68, 45.59], [4.56, 6.3, 44.76], [8.0, 6.3, 44.76], [2.87, 7.47, 44.49], [6.32, 7.48, 44.48], [2.57, 3.34, 43.61], [6.05, 3.42, 43.6], [4.31, 4.66, 43.35], [7.86, 4.66, 43.34], [0.61, 0.54, 42.45], [4.16, 0.54, 42.44], [2.42, 1.79, 42.19], [5.9, 1.86, 42.18], [4.47, 5.44, 41.3], [7.91, 5.44, 41.3], [2.79, 6.61, 41.03], [6.22, 6.62, 41.03], [2.52, 2.52, 40.2], [6.0, 2.58, 40.18], [4.27, 3.81, 39.84], [7.81, 3.81, 39.83], [2.85, 7.48, 39.03], [6.39, 7.48, 39.03], [2.35, 1.0, 38.69], [5.83, 1.06, 38.67], [4.44, 4.68, 37.84], [7.87, 4.68, 37.84], [2.75, 5.84, 37.57], [6.2, 5.85, 37.56], [2.44, 1.72, 36.68], [5.93, 1.79, 36.68], [4.19, 3.04, 36.43], [7.74, 3.03, 36.42], [2.8, 6.63, 35.52], [6.35, 6.63, 35.51], [2.3, 0.16, 35.26], [5.78, 0.23, 35.26], [4.34, 3.81, 34.38], [7.79, 3.82, 34.38], [2.66, 4.99, 34.11], [6.1, 4.99, 34.1], [2.39, 0.89, 33.27], [5.88, 0.95, 33.26], [4.14, 2.19, 32.91], [0.76, 2.18, 32.91], [2.72, 5.86, 32.11], [6.27, 5.86, 32.11], [4.53, 7.09, 31.77], [8.02, 7.15, 31.75], [4.31, 3.04, 30.93], [7.72, 3.06, 30.91], [2.62, 4.2, 30.68], [6.04, 4.24, 30.63], [2.31, 0.07, 29.76], [5.81, 0.15, 29.73], [4.06, 1.42, 29.51], [0.68, 1.4, 29.5], [2.63, 5.01, 28.65], [6.2, 4.99, 28.56], [4.4, 6.26, 28.25], [7.93, 6.28, 28.33], [4.3, 2.17, 27.42], [0.94, 1.88, 27.33], [2.53, 3.19, 27.63], [6.17, 3.09, 27.49], [4.1, 7.6, 26.53], [7.74, 6.61, 26.28], [3.94, 0.47, 26.09], [2.66, 6.84, 24.94]], "largest_force_eV_per_A": 0.061}, "notes_on_the_results": {"warnings": ["The joined cell has rearranged, moving an atom of P in BeP₂ by 1.8 Å, and another search could end elsewhere."]}, "run_times": ["structure search with the learned potential PET-MAD and D3 (132 atoms): 328 s on 16 vCPUs (Intel Xeon).", "r²SCAN+rVV10 potentials and edges of a bulk crystal in our DFT code, 2 runs (4 to 24 atoms): 5 to 6 s each on 16 vCPUs (AMD EPYC).", "HSE06 band edges of a bulk crystal in our DFT code, 2 runs (4 to 24 atoms): 7 to 12 s each on 16 vCPUs (AMD EPYC).", "r²SCAN+rVV10 relaxation of a slab in our DFT code, 3 runs (36 to 132 atoms): 40 to 552 s each on 16 vCPUs (AMD EPYC, Intel Xeon).", "r²SCAN+rVV10 single point of a slab in our DFT code, 3 runs (36 to 132 atoms): 72 to 266 s each on 16 vCPUs (Intel Xeon)."]}